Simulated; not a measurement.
{"material": "P-4m2 InGaP₂(112) [zincblende (110)] on R32 Ga₇Te₁₀(01-12)", "family": "junctions of semiconductors and insulators", "design": {"substrate": "Ga7Te10", "film": "InGaP2", "fit": 1}, "method": "One abrupt interface between two stoichiometric slabs in vacuum, at 0 K, with the film strained to the substrate. Indices are on the axes of each space group's standard setting. Each crystal was relaxed beforehand in r²SCAN+rVV10 in VASP. The learned potential PET-MAD ranked its faces and endings, and with D3 chose the arrangement, and but for magnetic metals and some other magnets set the film's thinning and inner displacements and each slab's far face, which DFT holds as they are. r²SCAN+rVV10 in our DFT code (PAW, 480 eV, dipole correction) relaxed up to 6 Å on each side of the interface, and the same atoms of each slab alone, for up to three pairs of endings. The values are those of the pair with the highest work of separation less the cost of its two cuts, which is the potential's less what the bare slabs gain in DFT. Band edges are those of the unstrained bulk crystals in HSE06, plus any spin–orbit shift from r²SCAN in VASP, lined up by the atoms' potentials in each slab's middle, and followed to the interface along any field there.", "check_against_measurements": {"summary": "The valence offsets were compared with published measurements on 103 pairs, whatever face was measured, and the conduction offsets on 40, many of them derived from measured gaps. They were 0.91 and 0.93 eV off (root mean square). Half of the valence offsets were within 0.38 eV, but 19 missed by over 1 eV, and the worst by 3.9 eV. Sorted afterwards, those with a face that is said to be made neutral by a partly filled plane, or with a warning of a field, did no better than predicting no change, and those with a gap of over 6 eV were about 1.2 eV off. The work and the dipole are unchecked. About a fifth of the library was added after this comparison: most of its magnets, ordered alloys and semimetals, every crystal of over 24 atoms, and those with Pr, Nd or a noble gas.", "properties": {"valence offset": {"bar": "missed, with a mean error in a change of 0.92 eV, against a bar of 0.35 and 1.76 for predicting no change", "least_change_taken_as_resolved": "0.95 eV"}, "conduction offset": {"bar": "missed, with a mean error in a change of 0.70 eV, against a bar of 0.35 and 1.42 for predicting no change", "least_change_taken_as_resolved": "0.95 eV"}}}, "warnings": ["Only those faces of Ga₇Te₁₀ that have small cells were tried, so it may have one of lower energy.", "InGaP₂ is a small ordered cell, which stands for a crystal whose mixed atoms are usually disordered. Its gap and band edges may differ from a random one's by a few tenths of an eV.", "Nothing tests how far the two crystals would react in time, or whether this interface could be grown. Other faces, endings or oxygen contents can give very different values."], "caution": "Some of these results are doubtful; see the notes after them.", "substrate": {"formula": "Ga7Te10", "space_group": "R32", "lattice_lengths_A": [14.383, 14.383, 17.891], "face": "(01-12)", "cells_in_the_ending": 1, "outer_planes_before_relaxing": "Te, Ga₂Te at 0.7 Å, GaTe at 1.1 Å, Te₂ at 1.6 Å (the cut goes through a plane of Te₂, and leaves it partly filled, with Te)", "on_the_relaxed_bare_face": "each element's outermost atom lies at a depth of 0.0 Å for Te and 1.3 Å for Ga", "hse06_gap_eV": 1.49, "r2scan_rvv10_gap_without_spin_orbit_coupling_eV": 1.15, "spin_orbit_coupling_included": true, "bare_ionisation_energy_eV": 5.57, "bare_electron_affinity_eV": 4.08}, "film": {"formula": "InGaP2", "space_group": "P-4m2", "lattice_lengths_A": [3.985, 3.985, 5.709], "face": "(112)", "cells_in_the_ending": 1, "outer_planes_before_relaxing": "InGaP₂, InGaP₂ at 2.1 Å", "on_the_relaxed_bare_face": "each element's outermost atom lies at a depth of 0.0 Å for P, 0.6 Å for In and 0.7 Å for Ga", "note": "The lattice lengths are the unstrained crystal's, and the bare levels the strained film's.", "hse06_gap_eV": 1.78, "r2scan_rvv10_gap_without_spin_orbit_coupling_eV": 1.39, "spin_orbit_coupling_included": true, "bare_ionisation_energy_eV": 5.67, "bare_electron_affinity_eV": 3.89}, "fit": "3 cells of InGaP₂(112) on 1 of Ga₇Te₁₀(01-12), with [20-1] along [01-1-1], in 147.0 Å² and 268 atoms; the film is strained by +4.5% and +3.8% in the plane and −2.2% along its normal", "values": {"valence_offset_eV": -0.14, "conduction_offset_eV": 0.15, "work_of_separation_J_per_m2": 0.68, "shortest_distance_across_A": 2.3, "interface_dipole_eV": -0.03, "alignment": "between types I and II, as the two valence edges are nearly level"}, "standard_errors": {"valence_offset_eV": 0.09, "conduction_offset_eV": 0.09, "interface_dipole_eV": 0.09}, "definitions": {"valence_offset_eV": "The film's valence edge less the substrate's.", "conduction_offset_eV": "The film's conduction edge less the substrate's.", "work_of_separation_J_per_m2": "The energy to part the interface into two relaxed slabs, with the film still strained.", "shortest_distance_across_A": "The shortest distance between an atom of the substrate and one of the film.", "interface_dipole_eV": "How far joining raises the film's levels against the substrate's, from where a common vacuum level puts them.", "standard_errors": "Rough allowances for tied endings, a field in a slab, charge in r²SCAN's bands or a semimetal's gap on the k-mesh. They aren't statistical, and leave out the method's own error."}, "search": ["the learned potential PET-MAD, with D3's dispersion, relaxed 32 placings, and has a work of separation of 0.66 J/m² for this one", "Ga₇Te₁₀ ends, before relaxing and in one cell of its face, in Te, Ga₂Te at 0.7 Å, GaTe at 1.1 Å, Te₂ at 1.6 Å (the cut goes through a plane of Te₂, and leaves it partly filled, with Te)", "InGaP₂ ends, before relaxing and in one cell of its face, in InGaP₂, InGaP₂ at 2.1 Å", "InGaP₂'s indices are on its ordered cell's axes, and its (112) is the (110) face of its parent zincblende"], "other_endings": [], "bonding": "shortest distance across 2.30 Å (P–Ga, the film's atom first); contacts within 1.17 times their covalent radii and 0.7 Å of both atoms' shortest: P–Ga 2.7 per nm² at 2.30–2.45 Å, P–Te 0.7 per nm² at 2.51 Å, Ga–Te 1.4 per nm² at 2.82–2.98 Å, In–Te 1.4 per nm² at 2.96–3.11 Å", "structure": {"cell_A": [[10.224, 0.0, 0.0], [0.0, 14.383, 0.0], [0.0, 0.0, 64.0]], "symbols": "Te Ga Ga Te Ga Te Te Te Te Ga Te Te Te Ga Te Ga Ga Ga Ga Te Ga Te Te Te Ga Te Te Te Te Ga Te Ga Ga Te Te Ga Ga Te Ga Te Te Te Te Ga Te Te Te Ga Te Ga Ga Ga Ga Te Ga Te Te Te Ga Te Te Te Te Ga Te Ga Ga Te Te Ga Ga Te Ga Te Te Te Te Ga Te Te Te Ga Te Ga Ga Ga Ga Te Ga Te Te Te Ga Te Te Te Te Ga Te Ga Ga Te Te Ga Ga Te Ga Te Te Te Te Ga Te Te Te Ga Te Ga Ga Ga Ga Te Ga Te Te Te Ga Te Te Te Te Ga Te Ga Ga Te P In Ga P P In Ga P P In Ga P P In Ga P P In Ga P P In Ga P P In Ga P P In Ga P P In Ga P P In Ga P P In Ga P P In Ga P P In Ga P P In Ga P P In Ga P P In Ga P P In Ga P P In Ga P P In Ga P P In Ga P P In Ga P P In Ga P P In Ga P P In Ga P P In Ga P P In Ga P P In Ga P P In Ga P P In Ga P P In Ga P P In Ga P P In Ga P P In Ga P", "substrate_atoms": 136, "positions_from_the_learned_potential_A": [[0.3, 5.99, 7.08], [9.06, 10.29, 8.19], [4.65, 3.67, 7.97], [7.86, 12.61, 7.91], [9.47, 0.11, 8.76], [7.32, 8.45, 8.3], [8.71, 2.45, 8.32], [4.73, 0.68, 8.68], [1.29, 10.12, 8.58], [1.19, 7.51, 8.83], [3.77, 7.21, 9.42], [2.02, 3.57, 9.55], [4.52, 11.44, 10.05], [6.68, 1.88, 9.9], [1.13, 13.74, 10.36], [6.94, 12.2, 10.45], [2.99, 1.35, 10.54], [8.12, 8.37, 10.76], [3.73, 4.99, 10.89], [10.02, 6.6, 11.03], [4.26, 9.13, 11.18], [6.25, 4.32, 10.72], [8.83, 10.8, 11.7], [7.22, 0.08, 11.83], [9.83, 0.29, 12.37], [9.84, 2.92, 12.42], [6.19, 7.91, 12.54], [2.18, 9.57, 12.81], [3.7, 1.23, 13.04], [1.04, 7.19, 13.28], [3.05, 5.44, 13.44], [7.16, 10.14, 13.66], [1.98, 3.02, 13.67], [0.32, 13.11, 14.29], [5.43, 11.93, 14.29], [8.88, 3.02, 14.9], [3.7, 10.14, 14.91], [7.81, 5.44, 15.13], [9.82, 7.19, 15.29], [7.16, 1.23, 15.53], [8.68, 9.57, 15.76], [4.67, 7.91, 16.03], [1.01, 2.89, 16.15], [1.06, 0.24, 16.24], [3.67, 0.0, 16.73], [2.02, 10.77, 16.88], [4.48, 4.23, 17.27], [6.59, 9.16, 17.37], [0.92, 6.57, 17.53], [6.93, 4.98, 17.61], [2.8, 8.41, 17.88], [7.96, 1.22, 17.96], [3.83, 12.18, 18.22], [9.83, 13.76, 18.31], [4.17, 1.97, 18.47], [6.27, 11.42, 18.56], [8.73, 3.58, 18.95], [7.08, 7.19, 19.1], [9.69, 7.43, 19.6], [9.75, 10.08, 19.68], [6.09, 0.72, 19.8], [2.08, 2.37, 20.08], [3.6, 8.42, 20.31], [0.93, 0.0, 20.55], [2.95, 12.63, 20.71], [7.05, 2.95, 20.93], [1.88, 10.21, 20.94], [0.21, 5.92, 21.55], [5.32, 4.74, 21.55], [8.77, 10.21, 22.16], [3.6, 2.95, 22.17], [7.7, 12.63, 22.4], [9.72, 0.0, 22.55], [7.05, 8.42, 22.79], [8.57, 2.37, 23.02], [4.56, 0.72, 23.3], [0.9, 10.08, 23.42], [0.96, 7.43, 23.5], [3.57, 7.19, 24.0], [1.92, 3.58, 24.15], [4.37, 11.42, 24.54], [6.48, 1.97, 24.63], [0.82, 13.76, 24.8], [6.82, 12.18, 24.88], [2.69, 1.22, 25.14], [7.85, 8.41, 25.23], [3.72, 4.98, 25.49], [9.72, 6.57, 25.57], [4.06, 9.16, 25.73], [6.17, 4.23, 25.83], [8.62, 10.77, 26.22], [6.98, 0.0, 26.37], [9.59, 0.24, 26.86], [9.64, 2.89, 26.95], [5.98, 7.91, 27.07], [1.97, 9.57, 27.35], [3.49, 1.23, 27.58], [0.83, 7.19, 27.81], [2.84, 5.44, 27.97], [6.94, 10.14, 28.2], [1.77, 3.02, 28.2], [0.11, 13.11, 28.82], [5.22, 11.93, 28.82], [8.66, 3.02, 29.43], [3.49, 10.14, 29.44], [7.59, 5.44, 29.66], [9.61, 7.19, 29.82], [6.95, 1.23, 30.06], [8.47, 9.57, 30.29], [4.48, 7.88, 30.55], [0.78, 2.91, 30.73], [0.8, 0.27, 30.73], [3.43, 0.07, 31.0], [1.8, 10.77, 31.41], [4.28, 4.3, 31.87], [6.4, 9.15, 31.89], [0.55, 6.66, 32.27], [6.79, 5.02, 32.17], [2.53, 8.36, 32.26], [7.81, 1.25, 32.46], [3.75, 12.24, 32.39], [9.6, 13.72, 32.82], [3.89, 1.94, 32.82], [6.04, 11.35, 33.16], [8.49, 3.55, 33.7], [6.97, 7.24, 33.67], [9.53, 7.61, 34.59], [9.68, 10.3, 34.89], [5.82, 0.57, 34.06], [2.05, 2.1, 35.02], [2.95, 8.05, 34.83], [0.75, 14.16, 35.02], [3.02, 12.81, 34.86], [6.45, 2.86, 35.29], [2.09, 10.45, 35.37], [5.04, 5.14, 35.66], [6.67, 1.45, 56.92], [7.64, 6.69, 56.31], [4.29, 9.03, 56.24], [3.18, 4.17, 56.81], [3.22, 7.46, 54.83], [7.45, 2.77, 54.86], [4.01, 5.15, 54.8], [6.46, 5.16, 54.69], [3.21, 3.88, 52.88], [4.02, 8.8, 52.77], [7.41, 6.34, 52.77], [6.48, 1.62, 52.75], [6.59, 5.08, 50.91], [4.0, 5.19, 50.84], [7.38, 2.75, 50.84], [3.03, 7.59, 50.77], [6.57, 1.5, 48.95], [7.39, 6.4, 48.88], [3.95, 8.76, 48.88], [3.01, 4.01, 48.81], [3.14, 7.51, 46.98], [7.36, 2.82, 46.92], [3.93, 5.18, 46.92], [6.39, 5.22, 46.85], [3.12, 3.93, 45.02], [3.93, 8.83, 44.96], [7.32, 6.39, 44.95], [6.37, 1.64, 44.89], [6.51, 5.14, 43.06], [3.91, 5.25, 42.99], [7.29, 2.81, 42.99], [9.76, 2.86, 42.92], [6.52, 1.54, 41.11], [7.39, 6.55, 41.17], [3.82, 8.86, 41.08], [2.92, 3.99, 41.02], [3.04, 7.48, 39.23], [7.39, 2.98, 39.21], [3.99, 5.33, 39.4], [6.4, 5.32, 39.21], [3.41, 4.25, 37.41], [0.76, 4.2, 36.94], [7.07, 6.57, 37.33], [6.21, 1.74, 37.32], [3.26, 11.04, 56.92], [4.23, 1.9, 56.31], [0.88, 4.23, 56.24], [9.99, 13.76, 56.81], [10.04, 2.66, 54.83], [4.05, 12.36, 54.86], [0.6, 0.35, 54.8], [3.06, 0.37, 54.69], [10.02, 13.47, 52.88], [0.61, 4.0, 52.77], [4.01, 1.55, 52.77], [3.07, 11.21, 52.75], [3.19, 0.28, 50.91], [0.59, 0.39, 50.84], [3.97, 12.34, 50.84], [9.85, 2.8, 50.77], [3.16, 11.09, 48.95], [3.98, 1.61, 48.88], [0.54, 3.96, 48.88], [9.82, 13.6, 48.81], [9.96, 2.71, 46.98], [3.96, 12.41, 46.92], [0.52, 0.38, 46.92], [2.99, 0.43, 46.85], [9.94, 13.52, 45.02], [0.53, 4.04, 44.96], [3.91, 1.6, 44.95], [2.96, 11.23, 44.89], [3.1, 0.35, 43.06], [0.5, 0.46, 42.99], [3.89, 12.4, 42.99], [6.35, 12.45, 42.92], [3.1, 11.2, 41.09], [3.92, 1.62, 41.04], [0.47, 4.04, 41.04], [9.74, 13.65, 40.9], [9.98, 2.85, 38.99], [3.82, 12.43, 38.94], [0.43, 0.5, 39.05], [2.86, 0.47, 38.94], [9.89, 13.59, 37.09], [7.31, 13.8, 37.2], [3.76, 1.9, 37.32], [2.45, 10.69, 37.67], [10.08, 6.25, 56.92], [0.82, 11.49, 56.31], [7.69, 13.82, 56.24], [6.58, 8.96, 56.81], [6.63, 12.25, 54.83], [0.64, 7.57, 54.86], [7.42, 9.94, 54.8], [9.87, 9.96, 54.69], [6.62, 8.68, 52.88], [7.42, 13.59, 52.77], [0.6, 11.14, 52.77], [9.89, 6.42, 52.75], [10.0, 9.87, 50.91], [7.41, 9.98, 50.84], [0.57, 7.54, 50.84], [6.44, 12.39, 50.77], [9.98, 6.29, 48.95], [0.57, 11.2, 48.88], [7.36, 13.55, 48.88], [6.42, 8.8, 48.81], [6.55, 12.3, 46.98], [0.55, 7.62, 46.92], [7.34, 9.97, 46.92], [9.8, 10.02, 46.85], [6.53, 8.72, 45.02], [7.34, 13.63, 44.96], [0.5, 11.19, 44.95], [9.78, 6.44, 44.89], [9.91, 9.93, 43.06], [7.32, 10.05, 42.99], [0.48, 7.61, 42.99], [2.94, 7.65, 42.92], [9.95, 6.37, 41.04], [0.51, 11.24, 41.04], [7.26, 13.59, 41.01], [6.25, 8.86, 41.01], [6.42, 12.31, 39.05], [0.42, 7.62, 38.88], [7.14, 9.91, 39.08], [9.52, 9.94, 39.16], [6.65, 8.88, 36.99], [4.19, 8.73, 37.39], [0.1, 11.19, 37.4], [9.52, 6.4, 36.73]], "relaxed_positions_A": [[0.3, 5.99, 7.08], [9.06, 10.29, 8.19], [4.65, 3.67, 7.97], [7.86, 12.61, 7.91], [9.47, 0.11, 8.76], [7.32, 8.45, 8.3], [8.71, 2.45, 8.32], [4.73, 0.68, 8.68], [1.29, 10.12, 8.58], [1.19, 7.51, 8.83], [3.77, 7.21, 9.42], [2.02, 3.57, 9.55], [4.52, 11.44, 10.05], [6.68, 1.88, 9.9], [1.13, 13.74, 10.36], [6.94, 12.2, 10.45], [2.99, 1.35, 10.54], [8.12, 8.37, 10.76], [3.73, 4.99, 10.89], [10.02, 6.6, 11.03], [4.26, 9.13, 11.18], [6.25, 4.32, 10.72], [8.83, 10.8, 11.7], [7.22, 0.08, 11.83], [9.83, 0.29, 12.37], [9.84, 2.92, 12.42], [6.19, 7.91, 12.54], [2.18, 9.57, 12.81], [3.7, 1.23, 13.04], [1.04, 7.19, 13.28], [3.05, 5.44, 13.44], [7.16, 10.14, 13.66], [1.98, 3.02, 13.67], [0.32, 13.11, 14.29], [5.43, 11.93, 14.29], [8.88, 3.02, 14.9], [3.7, 10.14, 14.91], [7.81, 5.44, 15.13], [9.82, 7.19, 15.29], [7.16, 1.23, 15.53], [8.68, 9.57, 15.76], [4.67, 7.91, 16.03], [1.01, 2.89, 16.15], [1.06, 0.24, 16.24], [3.67, 0.0, 16.73], [2.02, 10.77, 16.88], [4.48, 4.23, 17.27], [6.59, 9.16, 17.37], [0.92, 6.57, 17.53], [6.93, 4.98, 17.61], [2.8, 8.41, 17.88], [7.96, 1.22, 17.96], [3.83, 12.18, 18.22], [9.83, 13.76, 18.31], [4.17, 1.97, 18.47], [6.27, 11.42, 18.56], [8.73, 3.58, 18.95], [7.08, 7.19, 19.1], [9.69, 7.43, 19.6], [9.75, 10.08, 19.68], [6.09, 0.72, 19.8], [2.08, 2.37, 20.08], [3.6, 8.42, 20.31], [0.93, 0.0, 20.55], [2.95, 12.63, 20.71], [7.05, 2.95, 20.93], [1.88, 10.21, 20.94], [0.21, 5.92, 21.55], [5.32, 4.74, 21.55], [8.77, 10.21, 22.16], [3.6, 2.95, 22.17], [7.7, 12.63, 22.4], [9.72, 0.0, 22.55], [7.05, 8.42, 22.79], [8.57, 2.37, 23.02], [4.56, 0.72, 23.3], [0.9, 10.08, 23.42], [0.96, 7.43, 23.5], [3.57, 7.19, 24.0], [1.92, 3.58, 24.15], [4.37, 11.42, 24.54], [6.48, 1.97, 24.63], [0.82, 13.76, 24.8], [6.82, 12.18, 24.88], [2.69, 1.22, 25.14], [7.85, 8.41, 25.23], [3.72, 4.98, 25.49], [9.72, 6.57, 25.57], [4.06, 9.16, 25.73], [6.17, 4.23, 25.83], [8.62, 10.77, 26.22], [6.98, 0.0, 26.37], [9.59, 0.24, 26.86], [9.64, 2.89, 26.95], [5.98, 7.91, 27.07], [1.97, 9.57, 27.35], [3.49, 1.23, 27.58], [0.83, 7.19, 27.81], [2.84, 5.44, 27.97], [6.94, 10.14, 28.2], [1.77, 3.02, 28.2], [0.11, 13.11, 28.82], [5.22, 11.93, 28.82], [8.66, 3.02, 29.43], [3.49, 10.14, 29.44], [7.59, 5.44, 29.66], [9.61, 7.19, 29.82], [6.95, 1.23, 30.06], [8.47, 9.57, 30.29], [4.45, 7.88, 30.55], [0.77, 2.92, 30.71], [0.78, 0.26, 30.77], [3.4, 0.09, 30.95], [1.81, 10.77, 31.41], [4.27, 4.37, 31.79], [6.38, 9.14, 31.87], [0.52, 6.71, 32.31], [6.79, 5.02, 32.19], [2.54, 8.38, 32.3], [7.8, 1.24, 32.47], [3.75, 12.29, 32.38], [9.62, 13.74, 32.88], [3.83, 2.01, 32.76], [6.02, 11.33, 33.14], [8.44, 3.54, 33.72], [6.93, 7.27, 33.68], [9.47, 7.65, 34.65], [9.66, 10.32, 34.93], [5.72, 0.68, 33.94], [2.09, 2.1, 35.0], [2.92, 8.06, 34.87], [0.81, 14.16, 35.12], [3.06, 12.8, 34.85], [6.41, 2.83, 35.37], [2.08, 10.47, 35.39], [4.96, 5.11, 35.67], [6.66, 1.43, 56.93], [7.63, 6.67, 56.31], [4.28, 9.01, 56.24], [3.17, 4.15, 56.82], [3.22, 7.44, 54.84], [7.45, 2.75, 54.86], [4.01, 5.13, 54.8], [6.46, 5.14, 54.69], [3.2, 3.86, 52.88], [4.01, 8.77, 52.78], [7.41, 6.32, 52.78], [6.47, 1.6, 52.76], [6.59, 5.06, 50.91], [4.0, 5.17, 50.85], [7.38, 2.73, 50.84], [3.03, 7.57, 50.78], [6.57, 1.48, 48.95], [7.38, 6.38, 48.88], [3.95, 8.74, 48.88], [3.0, 3.99, 48.81], [3.14, 7.49, 46.99], [7.36, 2.8, 46.92], [3.92, 5.16, 46.92], [6.39, 5.2, 46.85], [3.11, 3.91, 45.03], [3.93, 8.81, 44.96], [7.31, 6.37, 44.96], [6.37, 1.62, 44.89], [6.5, 5.12, 43.07], [3.91, 5.23, 43.0], [7.29, 2.79, 43.0], [9.75, 2.84, 42.93], [6.52, 1.52, 41.13], [7.37, 6.52, 41.14], [3.8, 8.86, 41.08], [2.91, 3.98, 41.03], [3.01, 7.48, 39.23], [7.33, 2.86, 39.11], [3.97, 5.31, 39.37], [6.37, 5.26, 39.2], [3.34, 4.25, 37.39], [0.66, 4.11, 36.89], [7.04, 6.59, 37.37], [6.24, 1.52, 37.26], [3.26, 11.02, 56.93], [4.22, 1.88, 56.31], [0.87, 4.21, 56.24], [9.99, 13.74, 56.82], [10.03, 2.64, 54.84], [4.04, 12.34, 54.86], [0.6, 0.33, 54.8], [3.05, 0.35, 54.69], [10.02, 13.45, 52.88], [0.6, 3.98, 52.78], [4.0, 1.53, 52.78], [3.07, 11.19, 52.76], [3.18, 0.26, 50.91], [0.59, 0.37, 50.85], [3.97, 12.32, 50.84], [9.84, 2.78, 50.78], [3.16, 11.07, 48.95], [3.97, 1.59, 48.88], [0.54, 3.94, 48.88], [9.82, 13.58, 48.81], [9.95, 2.69, 46.99], [3.95, 12.39, 46.92], [0.52, 0.36, 46.92], [2.98, 0.41, 46.85], [9.93, 13.49, 45.03], [0.52, 4.02, 44.96], [3.9, 1.58, 44.96], [2.96, 11.21, 44.89], [3.09, 0.33, 43.07], [0.5, 0.44, 43.0], [3.88, 12.38, 43.0], [6.34, 12.43, 42.93], [3.09, 11.19, 41.09], [3.94, 1.61, 41.04], [0.44, 4.0, 41.01], [9.74, 13.65, 40.91], [9.94, 2.81, 39.02], [3.94, 12.47, 38.97], [0.45, 0.46, 39.01], [2.89, 0.48, 38.97], [9.89, 13.6, 37.11], [7.14, 13.19, 36.43], [3.88, 1.92, 37.38], [2.49, 10.75, 37.7], [10.07, 6.23, 56.93], [0.81, 11.47, 56.31], [7.69, 13.8, 56.24], [6.58, 8.94, 56.82], [6.63, 12.23, 54.84], [0.63, 7.55, 54.86], [7.41, 9.92, 54.8], [9.86, 9.93, 54.69], [6.61, 8.66, 52.88], [7.42, 13.57, 52.78], [0.59, 11.12, 52.78], [9.88, 6.39, 52.76], [10.0, 9.85, 50.91], [7.4, 9.96, 50.85], [0.56, 7.52, 50.84], [6.43, 12.36, 50.78], [9.97, 6.27, 48.95], [0.56, 11.18, 48.88], [7.35, 13.53, 48.88], [6.41, 8.78, 48.81], [6.54, 12.28, 46.99], [0.54, 7.6, 46.92], [7.33, 9.95, 46.92], [9.8, 10.0, 46.85], [6.52, 8.7, 45.03], [7.34, 13.61, 44.96], [0.49, 11.17, 44.96], [9.77, 6.42, 44.89], [9.91, 9.91, 43.07], [7.31, 10.03, 43.0], [0.47, 7.59, 43.0], [2.94, 7.63, 42.93], [9.93, 6.35, 41.04], [0.5, 11.24, 41.04], [7.25, 13.55, 40.97], [6.24, 8.84, 41.02], [6.51, 12.36, 39.01], [0.39, 7.62, 38.87], [7.1, 10.01, 39.12], [9.51, 9.95, 39.17], [6.63, 8.91, 37.04], [4.18, 8.8, 37.44], [0.14, 11.29, 37.48], [9.45, 6.39, 36.75]], "largest_force_eV_per_A": 0.034}, "notes_on_the_results": {"warnings": ["The slab of Ga₇Te₁₀ carries a field, by which its levels are put 0.60 eV lower at the interface than in its middle. The values are less sure for that.", "Alone, the slab of Ga₇Te₁₀ has states deep in its gap, as a face that isn't fully reconstructed does. Its bare levels, the dipole and the work may therefore be far from a real surface's, and so may the line-up where the crystals hardly bond.", "The joined cell has next to no gap in r²SCAN, so the offsets depend on how the states there are filled."]}, "run_times": ["structure search with the learned potential PET-MAD and D3 (268 atoms): 873 s on 16 vCPUs (AMD EPYC).", "r²SCAN+rVV10 potentials and edges of a bulk crystal in our DFT code, 2 runs (4 to 34 atoms): 5 to 32 s each on 16 vCPUs (AMD EPYC, Intel Xeon).", "HSE06 band edges of a bulk crystal in our DFT code (34 atoms): 57 s on 60 vCPUs (AMD EPYC).", "HSE06 band edges of a bulk crystal in our DFT code (4 atoms): 8 s on 16 vCPUs (AMD EPYC).", "r²SCAN+rVV10 relaxation of a slab in our DFT code (268 atoms): 1,212 s on 60 vCPUs (Intel Xeon).", "r²SCAN+rVV10 single point of a slab in our DFT code (268 atoms): 363 s on 60 vCPUs (Intel Xeon).", "r²SCAN+rVV10 relaxation of a slab in our DFT code, 2 runs (132 to 136 atoms): 161 to 653 s each on 16 vCPUs (Intel Xeon).", "r²SCAN+rVV10 single point of a slab in our DFT code, 2 runs (132 to 136 atoms): 109 to 420 s each on 16 vCPUs (Intel Xeon)."]}